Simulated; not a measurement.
{"material": "P4/mmm NbRu(111) on Cmc2₁ Ca₃Ti₂O₇(100)", "family": "metals on semiconductors and insulators", "design": {"substrate": "Ca3Ti2O7", "film": "NbRu", "fit": 1}, "method": "One abrupt interface between two stoichiometric slabs in vacuum, at 0 K, with the film strained to the substrate. Indices are on the axes of each space group's standard setting. Each crystal was relaxed beforehand in r²SCAN+rVV10 in VASP. The learned potential PET-MAD ranked its faces and endings, and with D3 chose the arrangement, and but for magnetic metals and some other magnets set the film's thinning and inner displacements and each slab's far face, which DFT holds as they are. r²SCAN+rVV10 in our DFT code (PAW, 480 eV, dipole correction) relaxed up to 6 Å on each side of the interface, and the same atoms of each slab alone, for up to three pairs of endings. The values are those of the pair with the highest work of separation less the cost of its two cuts, which is the potential's less what the bare slabs gain in DFT. Band edges are those of the unstrained bulk crystals in HSE06, plus any spin–orbit shift from r²SCAN in VASP, lined up by the atoms' potentials in each slab's middle, and followed to the interface along any field there.", "check_against_measurements": {"summary": "The barriers were compared with published measurements on 249 pairs, whatever face was measured and with a pair's two barriers related by its measured gap, and were 0.45 eV off for electrons and 0.53 for holes (root mean square), with the largest misses on wide gaps. Their differences between two substrates under one metal beat predicting none, though for electrons only narrowly without the gaps of over 5 eV, but those between two metals on one substrate didn't: they were 0.44 eV off against 0.38, though 70% of those measured at 0.2 eV or more had the right sign. The works were compared with those of 62 pairs, mostly from liquid drops on ceramics or glass and then raised by 28% (the median by which the solid metals' calculated surface energies exceed their liquids' measured surface tensions), and were 0.76 J/m² too high on average, most of all on nitrides, SiC and diamond, and their differences were worse than predicting none (1.04 against 0.54 J/m²). The dipole is unchecked. Where two metals' barriers were calculated to differ by 0.65 eV or more, the measured difference was typically a third of that, so a ranking of metals is the calculation's, and may not hold in real contacts. The 25 electron barriers that were calculated at 0.6 eV or less, with 1.5 eV or more for holes, were 0.5 eV too low on average. About a fifth of the library was added after this comparison: most of its magnets, ordered alloys and semimetals, every crystal of over 24 atoms, and those with Pr, Nd or a noble gas. Eleven electron barriers with those metals, seven of them Cr's, were then 0.77 eV off, or 0.43 without Cr on BN, which was 2.2 eV too low. Three more were stopped unfinished.", "properties": {"electron barrier": {"bar": "missed, with an error in a change of substrate of 0.63 eV, against a bar of 0.40 and 1.31 for predicting no change", "least_change_taken_as_resolved": "0.65 eV"}, "hole barrier": {"bar": "missed, with an error in a change of substrate of 0.80 eV, against a bar of 0.40 and 1.71 for predicting no change", "least_change_taken_as_resolved": "0.8 eV"}}, "failed": {"a barrier's change between two metals on one substrate": "an error of 0.44 eV, against a bar of 0.40 and 0.38 for predicting no change", "work of separation": "an error in a change of 1.04 J/m², against a bar of 0.45 and 0.54 for predicting no change"}}, "known_limit": "Against measurements of liquid metals on crystals with a gap, this method's works of separation did worse than predicting no change. They are those of ideal, clean faces, and can be many times the measured ones, above all on diamond, SiC and nitrides. Our DFT code often warns that a k-mesh, which is shifted off Γ, lacks the crystal's symmetry. For 107 bulk crystals with that warning, the HSE06 gaps were within 0.1 eV of VASP's. Its effect on the slabs is untested.", "warnings": ["Nothing tests how far the two crystals would react in time, or whether this interface could be grown. Other faces, endings or oxygen contents can give very different values."], "caution": "Some of these results are doubtful; see the notes after them.", "substrate": {"formula": "Ca3Ti2O7", "space_group": "Cmc2_1", "lattice_lengths_A": [19.41, 5.4, 5.436], "face": "(100)", "cells_in_the_ending": 1, "outer_planes_before_relaxing": "Ca₂O₂, Ti₂O₂ at 1.8 Å, O₂ at 2.2 Å", "on_the_relaxed_bare_face": "each element's outermost atom lies at a depth of 0.0 Å for O, 0.2 Å for Ca and 1.9 Å for Ti", "hse06_gap_eV": 4.03, "r2scan_rvv10_gap_without_spin_orbit_coupling_eV": 2.87, "spin_orbit_coupling_included": false, "bare_ionisation_energy_eV": 5.39, "bare_electron_affinity_eV": 1.36}, "film": {"formula": "NbRu", "space_group": "P4/mmm", "lattice_lengths_A": [3.039, 3.039, 3.399], "face": "(111)", "cells_in_the_ending": 1, "outer_planes_before_relaxing": "Nb, Ru at 0.9 Å, Nb at 1.8 Å, Ru at 2.7 Å", "on_the_relaxed_bare_face": "each element's outermost atom lies at a depth of 0.0 Å for Nb and 0.8 Å for Ru", "note": "The lattice lengths are the unstrained crystal's, and the bare levels the strained film's.", "bare_work_function_eV": 3.13}, "fit": "5 cells of NbRu(111) on 3 of Ca₃Ti₂O₇(100), with [1-21] along [011], in 88.1 Å² and 214 atoms; the film is strained by +4.0% and −2.1% in the plane and −1.1% along its normal", "values": {"electron_barrier_eV": 0.21, "hole_barrier_eV": 3.82, "work_of_separation_J_per_m2": 2.28, "shortest_distance_across_A": 1.95, "interface_dipole_eV": 1.56}, "standard_errors": {"electron_barrier_eV": 0.2, "hole_barrier_eV": 0.2, "interface_dipole_eV": 0.2}, "definitions": {"electron_barrier_eV": "The substrate's conduction edge less the Fermi level.", "hole_barrier_eV": "The Fermi level less the substrate's valence edge.", "work_of_separation_J_per_m2": "The energy to part the interface into two relaxed slabs, with the film still strained.", "shortest_distance_across_A": "The shortest distance between an atom of the substrate and one of the film.", "interface_dipole_eV": "How far joining raises the film's levels against the substrate's, from where a common vacuum level puts them.", "standard_errors": "Rough allowances for tied endings, a field in a slab, charge in r²SCAN's bands or a semimetal's gap on the k-mesh. They aren't statistical, and leave out the method's own error."}, "search": ["the learned potential PET-MAD, with D3's dispersion, relaxed 32 placings of 2 pairs of endings, and has a work of separation of 2.60 J/m² for this one", "Ca₃Ti₂O₇ ends, before relaxing and in one cell of its face, in Ca₂O₂, Ti₂O₂ at 1.8 Å, O₂ at 2.2 Å", "NbRu ends, before relaxing and in one cell of its face, in Nb, Ru at 0.9 Å, Nb at 1.8 Å, Ru at 2.7 Å"], "other_endings": ["in the same DFT with NbRu ending in Ru, Nb at 0.9 Å, Ru at 1.8 Å, Nb at 2.7 Å, which ranks 0.26 J/m² behind: electron barrier 0.17 eV, hole barrier 3.86 eV, dipole +2.89 eV and work of separation 2.00 J/m², with a bare work function of 4.43 eV for NbRu and Nb–O nearest across (its joined cell's furthest atom, of O, moved 0.84 Å; less sure, for charge in r²SCAN's own bands and the start of a reaction or of mixing)"], "bonding": "shortest distance across 1.95 Å (Nb–O, the film's atom first); contacts within 1.17 times their covalent radii and 0.7 Å of both atoms' shortest: Nb–O 5.7 per nm² at 1.95–2.00 Å, Ru–Ca 5.7 per nm² at 3.29–3.51 Å", "structure": {"cell_A": [[5.4, 5.436, 0.0], [-10.799, 5.436, 0.0], [0.0, 0.0, 44.8]], "symbols": "O O Ca Ca O O Ti Ti O O Ca Ca O O O O Ti Ti O O Ca Ca O O O O Ca Ca O O Ti Ti O O Ca Ca O O O O Ti Ti O O Ca Ca O O O O Ca Ca O O Ti Ti O O Ca Ca O O O O Ti Ti O O Ca Ca O O O O Ca Ca O O Ti Ti O O Ca Ca O O O O Ti Ti O O Ca Ca O O O O Ca Ca O O Ti Ti O O Ca Ca O O O O Ti Ti O O Ca Ca O O O O Ca Ca O O Ti Ti O O Ca Ca O O O O Ti Ti O O Ca Ca O O Ru Nb Ru Nb Ru Nb Ru Nb Ru Nb Ru Nb Ru Nb Ru Nb Ru Nb Ru Nb Ru Nb Ru Nb Ru Nb Ru Nb Ru Nb Ru Nb Ru Nb Ru Nb Ru Nb Ru Nb Ru Nb Ru Nb Ru Nb Ru Nb Ru Nb Ru Nb Ru Nb Ru Nb Ru Nb Ru Nb Ru Nb Ru Nb Ru Nb Ru Nb Ru Nb", "substrate_atoms": 144, "positions_from_the_learned_potential_A": [[-3.7, 8.22, 7.03], [-1.69, 5.5, 7.03], [-3.94, 5.89, 7.24], [-1.45, 8.62, 7.24], [-5.15, 9.96, 8.66], [-0.25, 7.24, 8.66], [-4.05, 8.41, 8.89], [-1.35, 5.7, 8.89], [-2.94, 6.73, 9.19], [-7.85, 4.01, 9.19], [-1.36, 8.17, 10.85], [-4.04, 5.44, 10.85], [-0.97, 5.73, 10.84], [-4.43, 8.44, 10.84], [-7.89, 4.06, 12.46], [-2.91, 6.78, 12.46], [-1.35, 5.66, 12.75], [-4.05, 8.38, 12.75], [-0.21, 7.2, 12.99], [-5.19, 9.92, 12.99], [-1.39, 8.56, 14.47], [-4.01, 5.84, 14.47], [-1.69, 5.54, 14.66], [-3.71, 8.26, 14.66], [-1.01, 8.26, 16.69], [-4.39, 5.54, 16.69], [-1.31, 5.84, 16.89], [-4.09, 8.56, 16.89], [-7.89, 4.49, 18.36], [-2.91, 7.2, 18.36], [-1.35, 8.38, 18.6], [-4.05, 5.66, 18.6], [-0.21, 6.78, 18.9], [-5.19, 9.5, 18.9], [-4.13, 8.17, 20.55], [-1.33, 5.41, 20.49], [-3.71, 5.75, 20.55], [-1.76, 8.45, 20.6], [-5.2, 9.48, 22.32], [-0.21, 6.81, 22.36], [-3.97, 5.57, 22.41], [-1.46, 8.33, 22.44], [-2.96, 7.2, 22.82], [-7.96, 4.5, 22.8], [-4.09, 8.68, 24.27], [-1.33, 5.63, 24.19], [-3.96, 5.16, 24.48], [-1.23, 8.44, 24.52], [1.7, 2.78, 7.03], [-7.09, 5.5, 7.03], [-9.34, 5.89, 7.24], [-6.85, 8.62, 7.24], [0.25, 4.52, 8.66], [-5.65, 7.24, 8.66], [1.35, 2.98, 8.89], [-6.75, 5.7, 8.89], [-8.34, 6.73, 9.19], [2.95, 4.01, 9.19], [-6.76, 8.17, 10.85], [-9.44, 5.44, 10.85], [-6.37, 5.73, 10.84], [0.97, 3.01, 10.84], [2.91, 4.06, 12.46], [-8.31, 6.78, 12.46], [-6.75, 5.66, 12.75], [1.35, 2.95, 12.75], [-5.61, 7.2, 12.99], [0.21, 4.49, 12.99], [-6.79, 8.56, 14.47], [-9.41, 5.84, 14.47], [-7.09, 5.54, 14.66], [1.69, 2.82, 14.66], [-6.41, 8.26, 16.69], [-9.79, 5.54, 16.69], [-6.71, 5.84, 16.89], [1.31, 3.12, 16.89], [2.91, 4.49, 18.36], [-8.31, 7.2, 18.36], [-6.75, 8.38, 18.6], [-9.45, 5.66, 18.6], [-5.61, 6.78, 18.9], [0.21, 4.06, 18.9], [1.32, 2.69, 20.49], [-6.72, 5.45, 20.54], [-9.07, 5.7, 20.57], [-7.09, 8.44, 20.59], [0.28, 4.09, 22.1], [-5.61, 6.73, 22.27], [-9.47, 5.69, 22.44], [-6.76, 8.31, 22.45], [-8.33, 7.22, 22.69], [2.91, 4.46, 22.83], [1.33, 3.11, 24.2], [-6.5, 5.58, 24.2], [-9.96, 5.84, 24.44], [-6.36, 7.99, 24.5], [-3.7, 2.78, 7.03], [3.7, 5.5, 7.03], [1.46, 5.89, 7.24], [-1.45, 3.18, 7.24], [-5.15, 4.52, 8.66], [-0.25, 1.8, 8.66], [-4.05, 2.98, 8.89], [4.05, 5.7, 8.89], [2.46, 6.73, 9.19], [-2.45, 4.01, 9.19], [-1.36, 2.73, 10.85], [1.36, 5.44, 10.85], [4.43, 5.73, 10.84], [-4.43, 3.01, 10.84], [-2.49, 4.06, 12.46], [2.49, 6.78, 12.46], [4.05, 5.66, 12.75], [-4.05, 2.95, 12.75], [-0.21, 1.77, 12.99], [-5.19, 4.49, 12.99], [-1.39, 3.12, 14.47], [1.39, 5.84, 14.47], [3.71, 5.54, 14.66], [-3.71, 2.82, 14.66], [-1.01, 2.82, 16.69], [1.01, 5.54, 16.69], [4.09, 5.84, 16.89], [-4.09, 3.12, 16.89], [-2.49, 4.49, 18.36], [-2.91, 1.77, 18.36], [-1.35, 2.95, 18.6], [1.35, 5.66, 18.6], [-0.21, 1.34, 18.9], [-5.19, 4.06, 18.9], [-4.04, 2.75, 20.53], [4.1, 5.46, 20.5], [1.75, 5.77, 20.56], [-1.73, 3.0, 20.48], [-5.23, 4.07, 22.31], [-0.22, 1.35, 22.1], [1.39, 5.59, 22.37], [-1.34, 2.93, 22.43], [-2.9, 1.77, 22.71], [-2.39, 4.55, 22.46], [-4.29, 2.77, 24.19], [3.86, 6.02, 24.25], [1.05, 5.6, 24.46], [-0.97, 3.0, 24.2], [-5.71, 5.33, 37.77], [-2.12, 8.93, 37.23], [-8.23, 6.06, 36.13], [-5.71, 5.32, 35.4], [-2.11, 8.95, 34.51], [-8.22, 6.04, 33.51], [-5.7, 5.31, 32.66], [-2.07, 8.84, 31.76], [-8.18, 5.91, 30.79], [-5.64, 5.18, 30.0], [-2.01, 8.75, 29.13], [-8.11, 5.87, 27.98], [-5.71, 5.27, 27.44], [0.61, 0.84, 26.36], [-2.47, 2.07, 37.77], [1.12, 5.66, 37.23], [-4.99, 2.8, 36.13], [-2.47, 2.06, 35.4], [1.13, 5.69, 34.51], [-4.98, 2.77, 33.51], [-2.46, 2.04, 32.66], [1.17, 5.58, 31.76], [-4.91, 2.62, 30.78], [-2.42, 1.91, 29.91], [1.16, 5.48, 29.12], [-4.87, 2.65, 27.99], [-2.44, 1.89, 27.34], [-1.68, 8.59, 26.42], [-4.63, 9.68, 37.77], [-6.44, 7.84, 37.23], [3.65, 4.97, 36.13], [-4.63, 9.67, 35.4], [-6.43, 7.86, 34.51], [3.66, 4.95, 33.51], [-4.62, 9.65, 32.66], [-6.39, 7.75, 31.76], [3.71, 4.84, 30.77], [-4.56, 9.54, 29.99], [-6.4, 7.74, 29.14], [3.74, 4.9, 27.96], [-4.52, 9.43, 27.43], [1.19, 5.58, 26.42], [-1.39, 6.41, 37.77], [-3.2, 4.58, 37.23], [-3.91, 7.14, 36.13], [-1.39, 6.4, 35.4], [-3.19, 4.6, 34.51], [-3.9, 7.12, 33.51], [-1.38, 6.39, 32.66], [-3.15, 4.49, 31.76], [-3.85, 6.98, 30.79], [-1.32, 6.24, 29.98], [-3.12, 4.46, 29.09], [-3.85, 7.04, 28.0], [-1.3, 6.16, 27.4], [-6.48, 7.9, 26.44], [1.85, 3.15, 37.77], [0.04, 1.32, 37.23], [-0.67, 3.88, 36.13], [1.85, 3.14, 35.4], [0.05, 1.34, 34.51], [-0.66, 3.86, 33.51], [1.86, 3.13, 32.66], [0.09, 1.23, 31.76], [-0.62, 3.68, 30.71], [1.91, 3.01, 29.95], [0.15, 1.2, 29.06], [-0.65, 3.66, 27.84], [1.9, 3.07, 27.36], [-3.49, 4.85, 26.37]], "relaxed_positions_A": [[-3.7, 8.22, 7.03], [-1.69, 5.5, 7.03], [-3.94, 5.89, 7.24], [-1.45, 8.62, 7.24], [-5.15, 9.96, 8.66], [-0.25, 7.24, 8.66], [-4.05, 8.41, 8.89], [-1.35, 5.7, 8.89], [-2.94, 6.73, 9.19], [-7.85, 4.01, 9.19], [-1.36, 8.17, 10.85], [-4.04, 5.44, 10.85], [-0.97, 5.73, 10.84], [-4.43, 8.44, 10.84], [-7.89, 4.06, 12.46], [-2.91, 6.78, 12.46], [-1.35, 5.66, 12.75], [-4.05, 8.38, 12.75], [-0.21, 7.2, 12.99], [-5.19, 9.92, 12.99], [-1.39, 8.56, 14.47], [-4.01, 5.84, 14.47], [-1.69, 5.54, 14.66], [-3.71, 8.26, 14.66], [-1.01, 8.26, 16.69], [-4.39, 5.54, 16.69], [-1.31, 5.84, 16.89], [-4.09, 8.56, 16.89], [-7.89, 4.49, 18.36], [-2.91, 7.2, 18.36], [-1.35, 8.38, 18.6], [-4.05, 5.66, 18.6], [-0.21, 6.78, 18.9], [-5.19, 9.5, 18.9], [-4.15, 8.16, 20.55], [-1.31, 5.4, 20.49], [-3.7, 5.75, 20.56], [-1.76, 8.42, 20.6], [-5.19, 9.48, 22.31], [-0.22, 6.81, 22.4], [-3.96, 5.57, 22.41], [-1.48, 8.33, 22.44], [-2.97, 7.19, 22.86], [-7.95, 4.51, 22.75], [-4.08, 8.72, 24.27], [-1.34, 5.56, 24.17], [-3.87, 5.07, 24.54], [-1.29, 8.54, 24.57], [1.7, 2.78, 7.03], [-7.09, 5.5, 7.03], [-9.34, 5.89, 7.24], [-6.85, 8.62, 7.24], [0.25, 4.52, 8.66], [-5.65, 7.24, 8.66], [1.35, 2.98, 8.89], [-6.75, 5.7, 8.89], [-8.34, 6.73, 9.19], [2.95, 4.01, 9.19], [-6.76, 8.17, 10.85], [-9.44, 5.44, 10.85], [-6.37, 5.73, 10.84], [0.97, 3.01, 10.84], [2.91, 4.06, 12.46], [-8.31, 6.78, 12.46], [-6.75, 5.66, 12.75], [1.35, 2.95, 12.75], [-5.61, 7.2, 12.99], [0.21, 4.49, 12.99], [-6.79, 8.56, 14.47], [-9.41, 5.84, 14.47], [-7.09, 5.54, 14.66], [1.69, 2.82, 14.66], [-6.41, 8.26, 16.69], [-9.79, 5.54, 16.69], [-6.71, 5.84, 16.89], [1.31, 3.12, 16.89], [2.91, 4.49, 18.36], [-8.31, 7.2, 18.36], [-6.75, 8.38, 18.6], [-9.45, 5.66, 18.6], [-5.61, 6.78, 18.9], [0.21, 4.06, 18.9], [1.31, 2.68, 20.5], [-6.73, 5.45, 20.55], [-9.07, 5.71, 20.55], [-7.09, 8.44, 20.59], [0.28, 4.09, 22.11], [-5.6, 6.73, 22.27], [-9.47, 5.7, 22.44], [-6.75, 8.31, 22.46], [-8.33, 7.24, 22.68], [2.93, 4.49, 22.84], [1.33, 3.13, 24.18], [-6.49, 5.58, 24.18], [-9.92, 5.84, 24.4], [-6.35, 7.99, 24.53], [-3.7, 2.78, 7.03], [3.7, 5.5, 7.03], [1.46, 5.89, 7.24], [-1.45, 3.18, 7.24], [-5.15, 4.52, 8.66], [-0.25, 1.8, 8.66], [-4.05, 2.98, 8.89], [4.05, 5.7, 8.89], [2.46, 6.73, 9.19], [-2.45, 4.01, 9.19], [-1.36, 2.73, 10.85], [1.36, 5.44, 10.85], [4.43, 5.73, 10.84], [-4.43, 3.01, 10.84], [-2.49, 4.06, 12.46], [2.49, 6.78, 12.46], [4.05, 5.66, 12.75], [-4.05, 2.95, 12.75], [-0.21, 1.77, 12.99], [-5.19, 4.49, 12.99], [-1.39, 3.12, 14.47], [1.39, 5.84, 14.47], [3.71, 5.54, 14.66], [-3.71, 2.82, 14.66], [-1.01, 2.82, 16.69], [1.01, 5.54, 16.69], [4.09, 5.84, 16.89], [-4.09, 3.12, 16.89], [-2.49, 4.49, 18.36], [-2.91, 1.77, 18.36], [-1.35, 2.95, 18.6], [1.35, 5.66, 18.6], [-0.21, 1.34, 18.9], [-5.19, 4.06, 18.9], [-4.04, 2.75, 20.54], [4.1, 5.44, 20.5], [1.75, 5.77, 20.56], [-1.73, 2.98, 20.47], [-5.22, 4.07, 22.32], [-0.24, 1.35, 22.09], [1.4, 5.6, 22.37], [-1.34, 2.92, 22.43], [-2.92, 1.78, 22.73], [-2.38, 4.54, 22.44], [-4.36, 2.75, 24.18], [3.89, 6.05, 24.28], [1.06, 5.59, 24.51], [-0.95, 3.0, 24.2], [-5.71, 5.32, 37.8], [-2.11, 8.92, 37.27], [-8.22, 6.05, 36.17], [-5.7, 5.31, 35.43], [-2.1, 8.94, 34.54], [-8.21, 6.03, 33.54], [-5.69, 5.3, 32.69], [-2.06, 8.83, 31.8], [-8.11, 5.9, 30.84], [-5.63, 5.19, 30.01], [-2.04, 8.81, 29.19], [-8.09, 5.92, 27.89], [-5.6, 5.31, 27.49], [0.74, 0.85, 26.35], [-2.47, 2.06, 37.8], [1.13, 5.66, 37.27], [-4.98, 2.79, 36.17], [-2.46, 2.05, 35.43], [1.14, 5.68, 34.54], [-4.97, 2.77, 33.54], [-2.45, 2.04, 32.69], [1.18, 5.57, 31.8], [-4.9, 2.63, 30.84], [-2.42, 1.92, 29.94], [1.16, 5.5, 29.18], [-4.91, 2.67, 28.03], [-2.48, 1.88, 27.4], [-1.7, 8.66, 26.49], [-4.63, 9.67, 37.8], [-6.43, 7.83, 37.27], [3.66, 4.96, 36.17], [-4.62, 9.66, 35.43], [-6.42, 7.86, 34.54], [3.67, 4.94, 33.54], [-4.61, 9.65, 32.69], [-6.38, 7.75, 31.8], [3.68, 4.83, 30.82], [-4.55, 9.59, 30.01], [-6.35, 7.75, 29.19], [3.71, 4.9, 28.04], [-4.6, 9.48, 27.47], [1.16, 5.59, 26.48], [-1.39, 6.41, 37.8], [-3.19, 4.57, 37.27], [-3.9, 7.14, 36.17], [-1.38, 6.4, 35.43], [-3.18, 4.6, 34.54], [-3.89, 7.12, 33.54], [-1.37, 6.39, 32.69], [-3.14, 4.48, 31.8], [-3.84, 7.01, 30.84], [-1.31, 6.27, 29.98], [-3.1, 4.47, 29.15], [-3.8, 7.1, 28.03], [-1.29, 6.19, 27.4], [-6.45, 7.86, 26.48], [1.85, 3.15, 37.8], [0.05, 1.31, 37.27], [-0.66, 3.88, 36.17], [1.86, 3.14, 35.43], [0.06, 1.33, 34.54], [-0.65, 3.85, 33.54], [1.87, 3.13, 32.69], [0.1, 1.22, 31.8], [-0.62, 3.74, 30.8], [1.91, 2.97, 29.99], [0.11, 1.22, 29.11], [-0.68, 3.66, 27.93], [1.83, 3.17, 27.45], [-3.43, 4.76, 26.43]], "largest_force_eV_per_A": 0.044}, "notes_on_the_results": {"warnings": ["The Fermi level has reached r²SCAN's own conduction band, whose carriers hold it back, so the barriers are less sure. The edges are read just behind the relaxed atoms."]}, "run_times": ["structure search with the learned potential PET-MAD and D3 (214 atoms): 681 s on 16 vCPUs (AMD EPYC).", "r²SCAN+rVV10 potentials and edges of a bulk crystal in our DFT code (24 atoms): 9 s on 16 vCPUs (AMD EPYC).", "HSE06 band edges of a bulk crystal in our DFT code (24 atoms): 19 s on 60 vCPUs (AMD EPYC).", "r²SCAN+rVV10 relaxation of a slab in our DFT code, 5 runs (70 to 214 atoms): 152 to 2,213 s each on 16 vCPUs (AMD EPYC, Intel Xeon).", "r²SCAN+rVV10 single point of a slab in our DFT code, 2 runs (214 atoms): 418 to 654 s each on 60 vCPUs (AMD EPYC, Intel Xeon).", "r²SCAN+rVV10 single point of a slab in our DFT code, 3 runs (70 to 144 atoms): 111 to 312 s each on 16 vCPUs (AMD EPYC)."]}